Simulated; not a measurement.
{"material": "I4/mmm Sr₂ZnN₂(001) on F-43m ZnSe(110)", "family": "junctions of semiconductors and insulators", "design": {"substrate": "ZnSe", "film": "Sr2ZnN2", "fit": 1}, "method": "One abrupt interface between two stoichiometric slabs in vacuum, at 0 K, with the film strained to the substrate. Indices are on the axes of each space group's standard setting. Each crystal was relaxed beforehand in r²SCAN+rVV10 in VASP. The learned potential PET-MAD ranked its faces and endings, and with D3 chose the arrangement, and but for magnetic metals and some other magnets set the film's thinning and inner displacements and each slab's far face, which DFT holds as they are. r²SCAN+rVV10 in our DFT code (PAW, 480 eV, dipole correction) relaxed up to 6 Å on each side of the interface, and the same atoms of each slab alone, for up to three pairs of endings. The values are those of the pair with the highest work of separation less the cost of its two cuts, which is the potential's less what the bare slabs gain in DFT. Band edges are those of the unstrained bulk crystals in HSE06, plus any spin–orbit shift from r²SCAN in VASP, lined up by the atoms' potentials in each slab's middle, and followed to the interface along any field there.", "check_against_measurements": {"summary": "The valence offsets were compared with published measurements on 103 pairs, whatever face was measured, and the conduction offsets on 40, many of them derived from measured gaps. They were 0.91 and 0.93 eV off (root mean square). Half of the valence offsets were within 0.38 eV, but 19 missed by over 1 eV, and the worst by 3.9 eV. Sorted afterwards, those with a face that is said to be made neutral by a partly filled plane, or with a warning of a field, did no better than predicting no change, and those with a gap of over 6 eV were about 1.2 eV off. The work and the dipole are unchecked. About a fifth of the library was added after this comparison: most of its magnets, ordered alloys and semimetals, every crystal of over 24 atoms, and those with Pr, Nd or a noble gas.", "properties": {"valence offset": {"bar": "missed, with a mean error in a change of 0.92 eV, against a bar of 0.35 and 1.76 for predicting no change", "least_change_taken_as_resolved": "0.95 eV"}, "conduction offset": {"bar": "missed, with a mean error in a change of 0.70 eV, against a bar of 0.35 and 1.42 for predicting no change", "least_change_taken_as_resolved": "0.95 eV"}}}, "known_limit": "Our DFT code often warns that a k-mesh, which is shifted off Γ, lacks the crystal's symmetry. For 107 bulk crystals with that warning, the HSE06 gaps were within 0.1 eV of VASP's. Its effect on the slabs is untested.", "warnings": ["Nothing tests how far the two crystals would react in time, or whether this interface could be grown. Other faces, endings or oxygen contents can give very different values."], "caution": "Some of these results are doubtful; see the notes after them.", "substrate": {"formula": "ZnSe", "space_group": "F-43m", "lattice_lengths_A": [5.645, 5.645, 5.645], "face": "(110)", "cells_in_the_ending": 1, "outer_planes_before_relaxing": "ZnSe, ZnSe at 2.0 Å", "on_the_relaxed_bare_face": "each element's outermost atom lies at a depth of 0.0 Å for Se and 0.6 Å for Zn", "hse06_gap_eV": 2.34, "r2scan_rvv10_gap_without_spin_orbit_coupling_eV": 1.87, "spin_orbit_coupling_included": true, "bare_ionisation_energy_eV": 6.18, "bare_electron_affinity_eV": 3.84}, "film": {"formula": "Sr2ZnN2", "space_group": "I4/mmm", "lattice_lengths_A": [3.841, 3.841, 12.784], "face": "(001)", "cells_in_the_ending": 1, "outer_planes_before_relaxing": "SrN, Zn at 2.0 Å", "on_the_relaxed_bare_face": "each element's outermost atom lies at a depth of 0.0 Å for Sr, 0.2 Å for N and 2.0 Å for Zn", "note": "The lattice lengths are the unstrained crystal's, and the bare levels the strained film's.", "hse06_gap_eV": 1.62, "r2scan_rvv10_gap_without_spin_orbit_coupling_eV": 1.08, "spin_orbit_coupling_included": true, "bare_ionisation_energy_eV": 2.31, "bare_electron_affinity_eV": 0.69}, "fit": "3 cells of Sr₂ZnN₂(001) on 2 of ZnSe(110), with [010] along [1-10], in 45.1 Å² and 100 atoms; the film is strained by +3.9% and −2.0% in the plane and −0.3% along its normal", "values": {"valence_offset_eV": 0.98, "conduction_offset_eV": 0.26, "work_of_separation_J_per_m2": 0.86, "shortest_distance_across_A": 1.88, "interface_dipole_eV": -2.88, "alignment": "staggered (type II), with the lower conduction edge in ZnSe and the higher valence edge in Sr₂ZnN₂"}, "standard_errors": {}, "definitions": {"valence_offset_eV": "The film's valence edge less the substrate's.", "conduction_offset_eV": "The film's conduction edge less the substrate's.", "work_of_separation_J_per_m2": "The energy to part the interface into two relaxed slabs, with the film still strained.", "shortest_distance_across_A": "The shortest distance between an atom of the substrate and one of the film.", "interface_dipole_eV": "How far joining raises the film's levels against the substrate's, from where a common vacuum level puts them."}, "search": ["the learned potential PET-MAD, with D3's dispersion, relaxed 32 placings, and has a work of separation of 0.87 J/m² for this one", "ZnSe ends, before relaxing and in one cell of its face, in ZnSe, ZnSe at 2.0 Å", "Sr₂ZnN₂ ends, before relaxing and in one cell of its face, in SrN, Zn at 2.0 Å"], "other_endings": [], "bonding": "shortest distance across 1.88 Å (N–Zn, the film's atom first); contacts within 1.17 times their covalent radii and 0.7 Å of both atoms' shortest: N–Zn 2.2 per nm² at 1.88 Å, Sr–Se 6.7 per nm² at 3.05–3.46 Å", "structure": {"cell_A": [[3.991, 0.0, 0.0], [0.0, 11.289, 0.0], [0.0, 0.0, 57.6]], "symbols": "Zn Se Zn Se Zn Se Zn Se Zn Se Zn Se Zn Se Zn Se Zn Se Zn Se Zn Se Zn Se Zn Se Zn Se Zn Se Zn Se Zn Se Zn Se Zn Se Zn Se Sr N Zn N Sr Sr N Zn N Sr Sr N Zn N Sr Sr N Zn N Sr Sr N Zn N Sr Sr N Zn N Sr Sr N Zn N Sr Sr N Zn N Sr Sr N Zn N Sr Sr N Zn N Sr Sr N Zn N Sr Sr N Zn N Sr", "substrate_atoms": 40, "positions_from_the_learned_potential_A": [[1.99, 3.24, 7.38], [3.99, 4.36, 6.75], [0.0, 11.28, 8.82], [2.0, 1.41, 8.92], [2.0, 2.83, 10.92], [0.0, 4.25, 10.87], [0.0, 0.0, 12.89], [2.0, 1.41, 12.89], [2.0, 2.82, 14.88], [0.0, 4.23, 14.88], [0.0, 0.0, 16.88], [2.0, 1.41, 16.88], [2.0, 2.82, 18.87], [0.0, 4.23, 18.87], [0.0, 0.04, 20.8], [2.0, 1.44, 20.89], [2.0, 3.05, 22.74], [3.99, 4.35, 23.08], [0.0, 0.39, 24.22], [2.0, 1.53, 24.84], [1.99, 8.88, 7.38], [3.99, 10.0, 6.75], [0.0, 5.63, 8.82], [2.0, 7.05, 8.92], [2.0, 8.48, 10.92], [0.0, 9.9, 10.87], [0.0, 5.64, 12.89], [2.0, 7.06, 12.89], [2.0, 8.47, 14.88], [0.0, 9.88, 14.88], [0.0, 5.64, 16.88], [2.0, 7.06, 16.88], [2.0, 8.47, 18.87], [0.0, 9.88, 18.87], [0.0, 5.56, 20.96], [2.0, 7.0, 20.83], [2.0, 8.41, 22.76], [0.01, 9.83, 22.77], [0.0, 6.33, 25.86], [2.0, 7.15, 24.83], [0.03, 9.79, 50.85], [2.03, 0.38, 50.58], [2.02, 0.38, 48.76], [2.02, 0.38, 46.93], [0.02, 9.79, 46.75], [2.02, 0.38, 44.43], [0.03, 9.79, 44.23], [0.03, 9.79, 42.41], [0.03, 9.79, 40.58], [2.02, 0.38, 40.39], [0.03, 9.79, 38.05], [2.02, 0.38, 37.86], [2.02, 0.38, 36.04], [2.02, 0.38, 34.21], [0.03, 9.79, 34.02], [2.02, 0.39, 31.72], [0.03, 9.78, 31.58], [0.02, 2.29, 29.75], [3.99, 2.28, 27.96], [2.03, 0.4, 27.67], [0.03, 6.03, 50.85], [2.03, 7.91, 50.58], [2.02, 7.91, 48.76], [2.02, 7.91, 46.93], [0.02, 6.02, 46.75], [2.02, 7.91, 44.43], [0.03, 6.02, 44.23], [0.03, 6.03, 42.41], [0.03, 6.02, 40.58], [2.02, 7.91, 40.39], [0.03, 6.02, 38.05], [2.02, 7.91, 37.86], [2.02, 7.91, 36.04], [2.02, 7.91, 34.21], [0.03, 6.02, 34.02], [2.02, 7.9, 31.68], [0.02, 6.02, 31.35], [0.02, 9.82, 29.78], [0.0, 9.8, 27.98], [2.01, 8.11, 27.68], [0.03, 2.26, 50.85], [2.03, 4.14, 50.58], [2.02, 4.15, 48.76], [2.02, 4.14, 46.93], [0.02, 2.26, 46.75], [2.02, 4.14, 44.43], [0.03, 2.26, 44.23], [0.03, 2.26, 42.41], [0.03, 2.26, 40.58], [2.02, 4.14, 40.39], [0.03, 2.26, 38.05], [2.02, 4.14, 37.86], [2.02, 4.14, 36.04], [2.02, 4.14, 34.21], [0.03, 2.26, 34.02], [2.02, 4.14, 31.65], [0.03, 2.27, 31.57], [0.01, 5.95, 29.53], [0.0, 5.92, 27.69], [1.99, 3.89, 27.28]], "relaxed_positions_A": [[1.99, 3.24, 7.38], [3.99, 4.36, 6.75], [0.0, 11.28, 8.82], [2.0, 1.41, 8.92], [2.0, 2.83, 10.92], [0.0, 4.25, 10.87], [0.0, 0.0, 12.89], [2.0, 1.41, 12.89], [2.0, 2.82, 14.88], [0.0, 4.23, 14.88], [0.0, 0.0, 16.88], [2.0, 1.41, 16.88], [2.0, 2.82, 18.87], [0.0, 4.23, 18.87], [0.0, 0.04, 20.81], [2.0, 1.43, 20.88], [2.0, 3.03, 22.74], [3.99, 4.33, 23.05], [0.0, 0.39, 24.25], [2.0, 1.53, 24.84], [1.99, 8.88, 7.38], [3.99, 10.0, 6.75], [0.0, 5.63, 8.82], [2.0, 7.05, 8.92], [2.0, 8.48, 10.92], [0.0, 9.9, 10.87], [0.0, 5.64, 12.89], [2.0, 7.06, 12.89], [2.0, 8.47, 14.88], [0.0, 9.88, 14.88], [0.0, 5.64, 16.88], [2.0, 7.06, 16.88], [2.0, 8.47, 18.87], [0.0, 9.88, 18.87], [-0.0, 5.57, 20.96], [2.0, 7.01, 20.83], [2.0, 8.41, 22.79], [0.0, 9.83, 22.79], [0.01, 6.37, 25.9], [2.0, 7.12, 24.83], [0.02, 9.8, 50.88], [2.02, 0.39, 50.61], [2.02, 0.4, 48.79], [2.02, 0.39, 46.96], [0.02, 9.8, 46.79], [2.02, 0.39, 44.46], [0.02, 9.8, 44.27], [0.02, 9.8, 42.44], [0.02, 9.8, 40.61], [2.02, 0.39, 40.42], [0.02, 9.8, 38.09], [2.01, 0.39, 37.89], [2.01, 0.39, 36.07], [2.01, 0.39, 34.24], [0.02, 9.8, 34.05], [2.01, 0.41, 31.75], [0.02, 9.79, 31.6], [0.01, 2.31, 29.78], [4.0, 2.3, 27.98], [2.01, 0.43, 27.7], [0.02, 6.04, 50.88], [2.02, 7.92, 50.61], [2.02, 7.92, 48.79], [2.02, 7.92, 46.96], [0.02, 6.04, 46.79], [2.02, 7.92, 44.46], [0.02, 6.04, 44.27], [0.02, 6.04, 42.44], [0.02, 6.04, 40.61], [2.02, 7.92, 40.42], [0.02, 6.04, 38.09], [2.01, 7.92, 37.89], [2.01, 7.92, 36.07], [2.01, 7.92, 34.24], [0.02, 6.04, 34.05], [2.01, 7.92, 31.71], [0.02, 6.04, 31.37], [0.02, 9.83, 29.79], [0.01, 9.81, 27.99], [2.0, 8.12, 27.71], [0.02, 2.28, 50.88], [2.02, 4.16, 50.61], [2.02, 4.16, 48.79], [2.02, 4.16, 46.96], [0.02, 2.27, 46.79], [2.02, 4.16, 44.46], [0.02, 2.28, 44.27], [0.02, 2.28, 42.44], [0.02, 2.27, 40.61], [2.02, 4.16, 40.42], [0.02, 2.28, 38.09], [2.01, 4.16, 37.89], [2.01, 4.16, 36.07], [2.01, 4.16, 34.24], [0.02, 2.28, 34.05], [2.01, 4.14, 31.69], [0.02, 2.29, 31.6], [0.01, 5.96, 29.56], [0.0, 5.93, 27.72], [2.0, 3.93, 27.34]], "largest_force_eV_per_A": 0.032}, "notes_on_the_results": {"warnings": ["Alone, the slab of Sr₂ZnN₂ has states deep in its gap, as a face that isn't fully reconstructed does. Its bare levels, the dipole and the work may therefore be far from a real surface's, and so may the line-up where the crystals hardly bond.", "The joined cell has rearranged, moving an atom of Zn in ZnSe by 1.3 Å, and another search could end elsewhere."]}, "run_times": ["structure search with the learned potential PET-MAD and D3 (100 atoms): 108 s on 16 vCPUs (AMD EPYC).", "r²SCAN+rVV10 potentials and edges of a bulk crystal in our DFT code, 2 runs (2 to 5 atoms): 4 to 5 s each on 16 vCPUs (AMD EPYC, Intel Xeon).", "HSE06 band edges of a bulk crystal in our DFT code, 2 runs (2 to 5 atoms): 6 s each on 16 vCPUs (AMD EPYC).", "r²SCAN+rVV10 relaxation of a slab in our DFT code, 3 runs (40 to 100 atoms): 28 to 467 s each on 16 vCPUs (AMD EPYC).", "r²SCAN+rVV10 single point of a slab in our DFT code, 3 runs (40 to 100 atoms): 27 to 214 s each on 16 vCPUs (AMD EPYC, Intel Xeon)."]}